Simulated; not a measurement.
{"material": "P6₃mc PbI₂(0001) [4H polytype] on Pm-3m ScF₃(110)", "family": "junctions of semiconductors and insulators", "design": {"substrate": "ScF3", "film": "PbI2", "fit": 1}, "method": "One abrupt interface between two stoichiometric slabs in vacuum, at 0 K, with the film strained to the substrate. Indices are on the axes of each space group's standard setting. Each crystal was relaxed beforehand in r²SCAN+rVV10 in VASP. The learned potential PET-MAD ranked its faces and endings, and with D3 chose the arrangement, and but for magnetic metals and some other magnets set the film's thinning and inner displacements and each slab's far face, which DFT holds as they are. r²SCAN+rVV10 in our DFT code (PAW, 480 eV, dipole correction) relaxed up to 6 Å on each side of the interface, and the same atoms of each slab alone, for up to three pairs of endings. The values are those of the pair with the highest work of separation less the cost of its two cuts, which is the potential's less what the bare slabs gain in DFT. Band edges are those of the unstrained bulk crystals in HSE06, plus any spin–orbit shift, lined up by the atoms' potentials in each slab's middle, and followed to the interface along any field there. The spin–orbit shifts of PbI₂ are HSE06's own, on that build. They're how far the whole zone's edges move, against the mean potential, when the coupling is turned on.", "check_against_measurements": {"summary": "The valence offsets were compared with published measurements on 103 pairs, whatever face was measured, and the conduction offsets on 40, many of them derived from measured gaps. They were 0.91 and 0.93 eV off (root mean square). Half of the valence offsets were within 0.38 eV, but 19 missed by over 1 eV, and the worst by 3.9 eV. Sorted afterwards, those with a face that is said to be made neutral by a partly filled plane, or with a warning of a field, did no better than predicting no change, and those with a gap of over 6 eV were about 1.2 eV off. The work and the dipole are unchecked. About a fifth of the library was added after this comparison: most of its magnets, ordered alloys and semimetals, every crystal of over 24 atoms, and those with Pr, Nd or a noble gas.", "properties": {"valence offset": {"bar": "missed, with a mean error in a change of 0.92 eV, against a bar of 0.35 and 1.76 for predicting no change", "least_change_taken_as_resolved": "0.95 eV"}, "conduction offset": {"bar": "missed, with a mean error in a change of 0.70 eV, against a bar of 0.35 and 1.42 for predicting no change", "least_change_taken_as_resolved": "0.95 eV"}}}, "warnings": ["Nothing tests how far the two crystals would react in time, or whether this interface could be grown. Other faces, endings or oxygen contents can give very different values."], "caution": "Some of these results are doubtful; see the notes after them.", "substrate": {"formula": "ScF3", "space_group": "Pm-3m", "lattice_lengths_A": [4.032, 4.032, 4.032], "face": "(110)", "cells_in_the_ending": 1, "outer_planes_before_relaxing": "F, ScF at 1.4 Å, F₂ at 2.9 Å (the cut goes through a plane of F₂, and leaves it partly filled, with F)", "on_the_relaxed_bare_face": "each element's outermost atom lies at a depth of 0.0 Å for F and 1.8 Å for Sc", "hse06_gap_eV": 8.79, "r2scan_rvv10_gap_without_spin_orbit_coupling_eV": 6.98, "spin_orbit_coupling_included": false, "bare_ionisation_energy_eV": 12.95, "bare_electron_affinity_eV": 4.16}, "film": {"formula": "PbI2", "space_group": "P6_3mc", "lattice_lengths_A": [4.57, 4.57, 14.122], "face": "(0001)", "cells_in_the_ending": 1, "outer_planes_before_relaxing": "I, Pb at 1.9 Å", "on_the_relaxed_bare_face": "each element's outermost atom lies at a depth of 0.0 Å for I and 1.9 Å for Pb", "note": "The lattice lengths are the unstrained crystal's, and the bare levels the strained film's.", "hse06_gap_eV": 2.05, "r2scan_rvv10_gap_without_spin_orbit_coupling_eV": 2.59, "spin_orbit_coupling_included": true, "bare_ionisation_energy_eV": 6.46, "bare_electron_affinity_eV": 4.41}, "fit": "5 cells of PbI₂(0001) on 4 of ScF₃(110), with [1-100] along [001], in 91.9 Å² and 172 atoms; the film is strained by +1.9% and −0.2% in the plane and −0.9% along its normal", "values": {"valence_offset_eV": 6.38, "conduction_offset_eV": -0.36, "work_of_separation_J_per_m2": 0.11, "shortest_distance_across_A": 3.36, "interface_dipole_eV": -0.11, "alignment": "straddling (type I), with the lower conduction edge in PbI₂ and the higher valence edge in PbI₂"}, "standard_errors": {}, "definitions": {"valence_offset_eV": "The film's valence edge less the substrate's.", "conduction_offset_eV": "The film's conduction edge less the substrate's.", "work_of_separation_J_per_m2": "The energy to part the interface into two relaxed slabs, with the film still strained.", "shortest_distance_across_A": "The shortest distance between an atom of the substrate and one of the film.", "interface_dipole_eV": "How far joining raises the film's levels against the substrate's, from where a common vacuum level puts them."}, "search": ["the learned potential PET-MAD, with D3's dispersion, relaxed 32 placings, and has a work of separation of 0.17 J/m² for this one", "ScF₃ ends, before relaxing and in one cell of its face, in F, ScF at 1.4 Å, F₂ at 2.9 Å (the cut goes through a plane of F₂, and leaves it partly filled, with F)", "PbI₂ ends, before relaxing and in one cell of its face, in I, Pb at 1.9 Å", "this PbI₂ is the 4H polytype, with four planes of anions to a repeat"], "other_endings": [], "bonding": "shortest distance across 3.36 Å (I–F, the film's atom first); contacts within 1.17 times their covalent radii and 0.7 Å of both atoms' shortest: none", "structure": {"cell_A": [[-8.063, 0.0, 0.0], [-4.032, -11.403, 0.0], [0.0, 0.0, 61.44]], "symbols": "F Sc F F F Sc F F F Sc F F F Sc F F F Sc F F F Sc F F F Sc F F F Sc F F F Sc F F F Sc F F F Sc F F F Sc F F F Sc F F F Sc F F F Sc F F F Sc F F F Sc F F F Sc F F F Sc F F F Sc F F F Sc F F F Sc F F F Sc F F F Sc F F F Sc F F F Sc F F F Sc F F F Sc F F I Pb I I Pb I I Pb I I Pb I I Pb I I Pb I I Pb I I Pb I I Pb I I Pb I I Pb I I Pb I I Pb I I Pb I I Pb I I Pb I I Pb I I Pb I I Pb I I Pb I", "substrate_atoms": 112, "positions_from_the_learned_potential_A": [[-8.06, -4.98, 6.93], [-8.06, -5.69, 8.62], [-6.04, -5.94, 8.65], [-8.06, -1.62, 9.85], [-8.06, -4.32, 10.02], [-8.06, -2.85, 11.41], [-6.04, -2.85, 11.43], [-8.06, -4.28, 12.82], [-8.06, -1.43, 12.82], [-8.06, -5.7, 14.25], [-6.05, -5.7, 14.25], [-8.06, -1.43, 15.67], [-8.06, -4.28, 15.67], [-8.06, -2.85, 17.1], [-6.05, -2.85, 17.1], [-8.06, -4.28, 18.52], [-8.06, -1.43, 18.52], [-8.06, -5.7, 19.95], [-6.05, -5.7, 19.95], [-8.06, -1.43, 21.38], [-8.06, -4.28, 21.38], [-8.06, -2.85, 22.76], [-6.04, -2.83, 22.75], [-8.01, -4.23, 24.24], [-8.04, -1.61, 24.35], [-8.07, -5.71, 25.53], [-6.04, -5.71, 25.66], [-8.28, -5.48, 27.35], [-4.03, -4.98, 6.93], [-4.03, -5.69, 8.62], [-10.07, -5.94, 8.65], [-4.03, -1.62, 9.85], [-4.03, -4.32, 10.02], [-4.03, -2.85, 11.41], [-2.01, -2.85, 11.43], [-4.03, -4.28, 12.82], [-4.03, -1.43, 12.82], [-4.03, -5.7, 14.25], [-2.02, -5.7, 14.25], [-4.03, -1.43, 15.67], [-4.03, -4.28, 15.67], [-4.03, -2.85, 17.1], [-2.02, -2.85, 17.1], [-4.03, -4.28, 18.52], [-4.03, -1.43, 18.52], [-4.03, -5.7, 19.95], [-2.02, -5.7, 19.95], [-4.03, -1.43, 21.38], [-4.03, -4.28, 21.38], [-4.03, -2.85, 22.76], [-2.01, -2.85, 22.8], [-4.08, -4.23, 24.24], [-4.05, -1.61, 24.35], [-4.02, -5.72, 25.53], [-10.07, -5.84, 25.24], [-3.81, -5.52, 27.35], [-8.06, -10.69, 6.93], [-8.06, -11.39, 8.62], [-2.01, -0.23, 8.65], [-8.06, -7.32, 9.85], [-8.06, -10.02, 10.02], [-8.06, -8.55, 11.41], [-6.04, -8.55, 11.43], [-8.06, -9.98, 12.82], [-8.06, -7.13, 12.82], [-4.03, 0.0, 14.25], [-2.02, 0.0, 14.25], [-8.06, -7.13, 15.67], [-8.06, -9.98, 15.67], [-8.06, -8.55, 17.1], [-6.05, -8.55, 17.1], [-8.06, -9.98, 18.52], [-8.06, -7.13, 18.52], [-4.03, 0.0, 19.95], [-2.02, 0.0, 19.95], [-8.06, -7.13, 21.38], [-8.06, -9.98, 21.38], [-8.06, -8.55, 22.76], [-6.04, -8.64, 22.78], [-8.23, -9.92, 24.24], [-7.92, -7.31, 24.35], [-4.02, -0.0, 25.52], [-6.04, -11.36, 25.22], [-7.85, -11.22, 27.34], [-4.03, -10.69, 6.93], [-12.09, -11.39, 8.62], [-6.04, -0.23, 8.65], [-4.03, -7.32, 9.85], [-4.03, -10.02, 10.02], [-4.03, -8.55, 11.41], [-10.08, -8.55, 11.43], [-4.03, -9.98, 12.82], [-4.03, -7.13, 12.82], [0.0, 0.0, 14.25], [-6.05, 0.0, 14.25], [-4.03, -7.13, 15.67], [-4.03, -9.98, 15.67], [-4.03, -8.55, 17.1], [-10.08, -8.55, 17.1], [-4.03, -9.98, 18.52], [-4.03, -7.13, 18.52], [0.0, 0.0, 19.95], [-6.05, 0.0, 19.95], [-4.03, -7.13, 21.38], [-4.03, -9.98, 21.38], [-4.03, -8.55, 22.76], [-10.08, -8.43, 22.77], [-3.86, -9.92, 24.25], [-4.17, -7.31, 24.35], [-0.01, -0.01, 25.52], [-6.04, -0.11, 25.65], [-4.24, -11.31, 27.35], [-0.6, -0.51, 54.51], [-7.3, -2.78, 52.65], [-5.93, -0.49, 50.79], [-7.31, -2.78, 47.5], [-0.61, -0.49, 45.64], [-6.0, -0.49, 43.78], [-0.61, -0.5, 40.5], [-7.32, -2.78, 38.65], [-5.95, -0.5, 36.79], [-7.37, -2.78, 33.47], [-0.64, -0.5, 31.56], [-6.02, -0.53, 29.79], [-4.63, -2.79, 54.51], [-3.26, -5.06, 52.65], [-1.89, -2.77, 50.79], [-3.28, -5.06, 47.5], [-4.64, -2.77, 45.64], [-1.97, -2.77, 43.78], [-4.65, -2.78, 40.5], [-3.29, -5.06, 38.65], [-1.92, -2.78, 36.79], [-3.28, -5.08, 33.49], [-4.66, -2.78, 31.65], [-2.04, -2.78, 29.74], [-4.63, -7.35, 54.51], [-11.33, -9.62, 52.65], [-9.96, -7.33, 50.79], [-11.34, -9.62, 47.5], [-4.64, -7.34, 45.64], [-10.03, -7.34, 43.78], [-4.65, -7.34, 40.5], [-11.35, -9.62, 38.65], [-9.98, -7.34, 36.79], [-11.36, -9.64, 33.47], [-4.66, -7.35, 31.6], [-10.07, -7.36, 29.73], [-8.66, -5.07, 54.51], [-7.3, -7.34, 52.65], [-5.93, -5.05, 50.79], [-7.31, -7.34, 47.5], [-8.67, -5.06, 45.64], [-6.0, -5.06, 43.78], [-8.68, -5.06, 40.5], [-7.32, -7.34, 38.65], [-5.95, -5.06, 36.79], [-7.34, -7.33, 33.46], [-8.71, -5.06, 31.56], [-6.02, -5.04, 29.81], [-8.66, -9.63, 54.51], [-3.26, -0.5, 52.65], [-5.93, -9.61, 50.79], [-3.28, -0.5, 47.5], [-8.67, -9.62, 45.64], [-6.0, -9.62, 43.78], [-8.68, -9.62, 40.5], [-3.29, -0.5, 38.65], [-5.95, -9.62, 36.79], [-3.29, -0.47, 33.48], [-8.69, -9.61, 31.58], [-6.03, -9.6, 29.76]], "relaxed_positions_A": [[-8.06, -4.98, 6.93], [-8.06, -5.69, 8.62], [-6.04, -5.94, 8.65], [-8.06, -1.62, 9.85], [-8.06, -4.32, 10.02], [-8.06, -2.85, 11.41], [-6.04, -2.85, 11.43], [-8.06, -4.28, 12.82], [-8.06, -1.43, 12.82], [-8.06, -5.7, 14.25], [-6.05, -5.7, 14.25], [-8.06, -1.43, 15.67], [-8.06, -4.28, 15.67], [-8.06, -2.85, 17.1], [-6.05, -2.85, 17.1], [-8.06, -4.28, 18.52], [-8.06, -1.43, 18.52], [-8.06, -5.7, 19.95], [-6.05, -5.7, 19.95], [-8.06, -1.43, 21.38], [-8.06, -4.28, 21.38], [-8.06, -2.86, 22.79], [-6.05, -2.82, 22.73], [-8.01, -4.27, 24.21], [-8.04, -1.63, 24.36], [-8.08, -5.72, 25.56], [-6.04, -5.72, 25.62], [-8.34, -5.37, 27.33], [-4.03, -4.98, 6.93], [-4.03, -5.69, 8.62], [-10.07, -5.94, 8.65], [-4.03, -1.62, 9.85], [-4.03, -4.32, 10.02], [-4.03, -2.85, 11.41], [-2.01, -2.85, 11.43], [-4.03, -4.28, 12.82], [-4.03, -1.43, 12.82], [-4.03, -5.7, 14.25], [-2.02, -5.7, 14.25], [-4.03, -1.43, 15.67], [-4.03, -4.28, 15.67], [-4.03, -2.85, 17.1], [-2.02, -2.85, 17.1], [-4.03, -4.28, 18.52], [-4.03, -1.43, 18.52], [-4.03, -5.7, 19.95], [-2.02, -5.7, 19.95], [-4.03, -1.43, 21.38], [-4.03, -4.28, 21.38], [-4.03, -2.85, 22.79], [-2.01, -2.84, 22.78], [-4.08, -4.28, 24.2], [-4.05, -1.63, 24.37], [-4.01, -5.71, 25.56], [-10.07, -5.88, 25.18], [-3.73, -5.34, 27.32], [-8.06, -10.69, 6.93], [-8.06, -11.39, 8.62], [-2.01, -0.23, 8.65], [-8.06, -7.32, 9.85], [-8.06, -10.02, 10.02], [-8.06, -8.55, 11.41], [-6.04, -8.55, 11.43], [-8.06, -9.98, 12.82], [-8.06, -7.13, 12.82], [-4.03, 0.0, 14.25], [-2.02, 0.0, 14.25], [-8.06, -7.13, 15.67], [-8.06, -9.98, 15.67], [-8.06, -8.55, 17.1], [-6.05, -8.55, 17.1], [-8.06, -9.98, 18.52], [-8.06, -7.13, 18.52], [-4.03, 0.0, 19.95], [-2.02, 0.0, 19.95], [-8.06, -7.13, 21.38], [-8.06, -9.98, 21.38], [-8.06, -8.55, 22.79], [-6.05, -8.63, 22.75], [-8.23, -9.96, 24.21], [-7.91, -7.33, 24.37], [-4.02, -0.01, 25.55], [-6.05, -11.39, 25.16], [-7.82, -11.15, 27.33], [-4.03, -10.69, 6.93], [-12.09, -11.39, 8.62], [-6.04, -0.23, 8.65], [-4.03, -7.32, 9.85], [-4.03, -10.02, 10.02], [-4.03, -8.55, 11.41], [-10.08, -8.55, 11.43], [-4.03, -9.98, 12.82], [-4.03, -7.13, 12.82], [0.0, 0.0, 14.25], [-6.05, 0.0, 14.25], [-4.03, -7.13, 15.67], [-4.03, -9.98, 15.67], [-4.03, -8.55, 17.1], [-10.08, -8.55, 17.1], [-4.03, -9.98, 18.52], [-4.03, -7.13, 18.52], [0.0, 0.0, 19.95], [-6.05, 0.0, 19.95], [-4.03, -7.13, 21.38], [-4.03, -9.98, 21.38], [-4.03, -8.55, 22.8], [-10.08, -8.44, 22.75], [-3.87, -9.95, 24.22], [-4.18, -7.33, 24.37], [-0.02, -0.02, 25.55], [-6.05, -0.12, 25.58], [-4.28, -11.26, 27.35], [-0.6, -0.5, 54.46], [-7.3, -2.77, 52.6], [-5.93, -0.48, 50.74], [-7.32, -2.77, 47.45], [-0.61, -0.49, 45.59], [-6.0, -0.49, 43.73], [-0.62, -0.49, 40.45], [-7.32, -2.77, 38.59], [-5.95, -0.49, 36.73], [-7.39, -2.78, 33.39], [-0.65, -0.49, 31.53], [-6.01, -0.53, 29.77], [-4.63, -2.78, 54.46], [-3.27, -5.05, 52.6], [-1.9, -2.76, 50.74], [-3.28, -5.05, 47.45], [-4.64, -2.77, 45.59], [-1.97, -2.77, 43.73], [-4.65, -2.77, 40.45], [-3.29, -5.05, 38.59], [-1.92, -2.77, 36.73], [-3.25, -5.05, 33.47], [-4.65, -2.77, 31.64], [-2.04, -2.76, 29.66], [-4.63, -7.34, 54.46], [-11.33, -9.61, 52.6], [-9.96, -7.32, 50.74], [-11.35, -9.61, 47.45], [-4.64, -7.33, 45.59], [-10.04, -7.33, 43.73], [-4.65, -7.33, 40.45], [-11.35, -9.61, 38.59], [-9.99, -7.33, 36.73], [-11.38, -9.66, 33.44], [-4.66, -7.33, 31.65], [-10.1, -7.41, 29.71], [-8.67, -5.06, 54.46], [-7.3, -7.33, 52.6], [-5.93, -5.04, 50.74], [-7.32, -7.33, 47.45], [-8.67, -5.05, 45.59], [-6.0, -5.05, 43.73], [-8.68, -5.05, 40.45], [-7.32, -7.33, 38.59], [-5.95, -5.05, 36.73], [-7.38, -7.29, 33.43], [-8.71, -5.05, 31.5], [-6.0, -5.04, 29.78], [-8.67, -9.62, 54.46], [-3.27, -0.49, 52.6], [-5.93, -9.6, 50.74], [-3.28, -0.49, 47.45], [-8.67, -9.61, 45.59], [-6.0, -9.61, 43.73], [-8.68, -9.61, 40.45], [-3.29, -0.49, 38.59], [-5.95, -9.61, 36.73], [-3.27, -0.48, 33.46], [-8.7, -9.62, 31.61], [-6.04, -9.52, 29.76]], "largest_force_eV_per_A": 0.035}, "notes_on_the_results": {"warnings": ["ScF₃'s bare levels, and so the dipole, are those of its partly filled plane, and may be far from a real surface's. So may the line-up, where the crystals hardly bond.", "The joined cell has rearranged, moving an atom of F in ScF₃ by 1.3 Å, and another search could end elsewhere.", "Alone, the slab of ScF₃ has rearranged, moving an atom of F by 1.5 Å, much as in the joined cell. Its bare levels are that slab's, and the work is measured against it.", "The comparison with measurements had no search of the whole zone, and took every spin–orbit shift from r²SCAN, so it doesn't test how the edges of PbI₂ are found here."]}, "run_times": ["structure search with the learned potential PET-MAD and D3 (172 atoms): 759 s on 16 vCPUs (AMD EPYC).", "r²SCAN+rVV10 potentials and edges of a bulk crystal in our DFT code, 2 runs (4 to 6 atoms): 5 to 6 s each on 16 vCPUs (AMD EPYC).", "HSE06 band edges of a bulk crystal in our DFT code, 2 runs (4 to 6 atoms): 5 to 16 s each on 16 vCPUs (AMD EPYC).", "r²SCAN+rVV10 relaxation of a slab in our DFT code, 3 runs (60 to 172 atoms): 99 to 689 s each on 16 vCPUs (Intel Xeon).", "r²SCAN+rVV10 single point of a slab in our DFT code, 3 runs (60 to 172 atoms): 79 to 339 s each on 16 vCPUs (Intel Xeon).", "HSE06 band edges of ScF₃, at listed points and over the zone, in our DFT code (4 atoms): 10 s on 16 vCPUs (Intel Xeon).", "HSE06 band edges of PbI₂, at listed points and over the zone, in our DFT code (6 atoms): 19 s on 16 vCPUs (Intel Xeon).", "HSE06 band edges of PbI₂ over the zone, without and with spin–orbit coupling, each started from r²SCAN, in our DFT code (6 atoms): 486 s on 16 vCPUs (Intel Xeon)."]}